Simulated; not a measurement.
{"series": "On YF₃(010), one Y atom takes one NH₃ after another", "what_changes": "their number", "about": "These values are gathered from the members' own records, and the series may have further members that aren't given here. A pair of members is compared in the methods that have both. The methods disagree on it if two put it in opposite orders, each by more than any stated margin, and it's otherwise too close to tell if one is within that margin. Signs are counted likewise. A percentage is null where the mean size is within the margin. Agreement between methods doesn't show that they're right.", "quantities": [{"quantity": "the energy to take up the last ligand, in eV", "methods_and_checks": ["A model of a step in thermal atomic layer etching. Materials and reagents are varied systematically, so this pair needn't be a known or workable etch. Each value is the energy of its equation's right side less the left, so a large positive one is a very unfavourable step. What isn't in square brackets is a gas. Each gas is the one written molecule, though some would condense or form dimers, as those of Al and Ga do strongly. Plane-wave PAW DFT, with no zero-point terms. Learned potentials proposed the structures, r²SCAN+rVV10 converged them, and any other method is a single point on those. RPBE has no dispersion term, so can put a state that dispersion binds, as it does a large adsorbed molecule, far too high. This sort of step hasn't been checked against measurements on surfaces. With two or more ligands on the atom, one search alone can miss a far lower form. "], "members": [{"member": "1", "note": "[surface] + NH₃ → [Y with 1 NH₃].", "r²SCAN+rVV10": -1.15, "HSE06-D3(BJ)": -1.1, "rev-vdW-DF2": -1.03, "RPBE": -0.56, "ωB97M-V": -1.11}, {"member": "2", "note": "[Y with 1 NH₃] + NH₃ → [Y with 2 NH₃]. In r²SCAN+rVV10 the last NH₃'s uptake costs energy. Only forms that hold it on this Y atom were counted, so that state may be a forced one, whose energy includes the cost of opening the site, or a lower form was missed. The bonds that tie the atom to the surface fall from 8 to 5. By a learned potential, the surface with 2 NH₃ on its Y atom is metastable by about 1.7 eV.", "r²SCAN+rVV10": 0.62, "HSE06-D3(BJ)": 0.59, "rev-vdW-DF2": 0.57, "RPBE": 0.67, "ωB97M-V": 0.67}], "agreement": {"margin": 0.03, "all methods but RPBE": {"on_each_member's_sign": {"agree": 2, "disagree": 0}, "on_each_pair's_order": {"agree": 1, "disagree": 0}}, "all methods": {"on_each_member's_sign": {"agree": 2, "disagree": 0}, "on_each_pair's_order": {"agree": 1, "disagree": 0}}, "HSE06-D3(BJ) against r²SCAN+rVV10": {"on_each_member's_sign": {"agree": 2, "disagree": 0}, "on_each_pair's_order": {"agree": 1, "disagree": 0}, "mean_difference": 0.01, "mean_absolute_difference_as_percent_of_the_mean_size": 4.5, "mean_absolute_difference_in_changes_between_members_as_percent_of_their_mean_size": 4.5}, "rev-vdW-DF2 against r²SCAN+rVV10": {"on_each_member's_sign": {"agree": 2, "disagree": 0}, "on_each_pair's_order": {"agree": 1, "disagree": 0}, "mean_difference": 0.035, "mean_absolute_difference_as_percent_of_the_mean_size": 9.6, "mean_absolute_difference_in_changes_between_members_as_percent_of_their_mean_size": 9.6}, "ωB97M-V against r²SCAN+rVV10": {"on_each_member's_sign": {"agree": 2, "disagree": 0}, "on_each_pair's_order": {"agree": 1, "disagree": 0}, "mean_difference": 0.045, "mean_absolute_difference_as_percent_of_the_mean_size": 5.1, "mean_absolute_difference_in_changes_between_members_as_percent_of_their_mean_size": 0.6}, "RPBE against r²SCAN+rVV10": {"on_each_member's_sign": {"agree": 2, "disagree": 0}, "on_each_pair's_order": {"agree": 1, "disagree": 0}, "mean_difference": 0.32, "mean_absolute_difference_as_percent_of_the_mean_size": 36.2, "mean_absolute_difference_in_changes_between_members_as_percent_of_their_mean_size": 30.5}}}, {"quantity": "the energy for the atom to leave with its ligands, in eV", "methods_and_checks": ["A model of a step in thermal atomic layer etching. Materials and reagents are varied systematically, so this pair needn't be a known or workable etch. Each value is the energy of its equation's right side less the left, so a large positive one is a very unfavourable step. What isn't in square brackets is a gas. Each gas is the one written molecule, though some would condense or form dimers, as those of Al and Ga do strongly. Plane-wave PAW DFT, with no zero-point terms. Learned potentials proposed the structures, r²SCAN+rVV10 converged them, and any other method is a single point on those. RPBE has no dispersion term, so can put a state that dispersion binds, as it does a large adsorbed molecule, far too high. This sort of step hasn't been checked against measurements on surfaces. With two or more ligands on the atom, one search alone can miss a far lower form. "], "members": [{"member": "1", "note": "[Y with 1 NH₃] → [vacancy] + YF₃(NH₃).", "r²SCAN+rVV10": 6.35, "HSE06-D3(BJ)": 5.73, "rev-vdW-DF2": 5.32, "RPBE": 2.95, "ωB97M-V": 6.42}, {"member": "2", "note": "[Y with 2 NH₃] → [vacancy] + YF₃(NH₃)₂. In r²SCAN+rVV10 the last NH₃'s uptake costs energy. Only forms that hold it on this Y atom were counted, so that state may be a forced one, whose energy includes the cost of opening the site, or a lower form was missed. The bonds that tie the atom to the surface fall from 8 to 5. By a learned potential, the surface with 2 NH₃ on its Y atom is metastable by about 1.7 eV.", "r²SCAN+rVV10": 4.67, "HSE06-D3(BJ)": 4.12, "rev-vdW-DF2": 3.78, "RPBE": 1.51, "ωB97M-V": 4.7}], "agreement": {"margin": 0.03, "all methods but RPBE": {"on_each_member's_sign": {"agree": 2, "disagree": 0}, "on_each_pair's_order": {"agree": 1, "disagree": 0}}, "all methods": {"on_each_member's_sign": {"agree": 2, "disagree": 0}, "on_each_pair's_order": {"agree": 1, "disagree": 0}}, "HSE06-D3(BJ) against r²SCAN+rVV10": {"on_each_member's_sign": {"agree": 2, "disagree": 0}, "on_each_pair's_order": {"agree": 1, "disagree": 0}, "mean_difference": -0.585, "mean_absolute_difference_as_percent_of_the_mean_size": 10.6, "mean_absolute_difference_in_changes_between_members_as_percent_of_their_mean_size": 4.2}, "rev-vdW-DF2 against r²SCAN+rVV10": {"on_each_member's_sign": {"agree": 2, "disagree": 0}, "on_each_pair's_order": {"agree": 1, "disagree": 0}, "mean_difference": -0.96, "mean_absolute_difference_as_percent_of_the_mean_size": 17.4, "mean_absolute_difference_in_changes_between_members_as_percent_of_their_mean_size": 8.3}, "ωB97M-V against r²SCAN+rVV10": {"on_each_member's_sign": {"agree": 2, "disagree": 0}, "on_each_pair's_order": {"agree": 1, "disagree": 0}, "mean_difference": 0.05, "mean_absolute_difference_as_percent_of_the_mean_size": 0.9, "mean_absolute_difference_in_changes_between_members_as_percent_of_their_mean_size": 2.4}, "RPBE against r²SCAN+rVV10": {"on_each_member's_sign": {"agree": 2, "disagree": 0}, "on_each_pair's_order": {"agree": 1, "disagree": 0}, "mean_difference": -3.28, "mean_absolute_difference_as_percent_of_the_mean_size": 59.5, "mean_absolute_difference_in_changes_between_members_as_percent_of_their_mean_size": 14.3}}}, {"quantity": "the energy of the whole removal from this site, in eV", "methods_and_checks": ["A model of a step in thermal atomic layer etching. Materials and reagents are varied systematically, so this pair needn't be a known or workable etch. Each value is the energy of its equation's right side less the left, so a large positive one is a very unfavourable step. What isn't in square brackets is a gas. Each gas is the one written molecule, though some would condense or form dimers, as those of Al and Ga do strongly. Plane-wave PAW DFT, with no zero-point terms. Learned potentials proposed the structures, r²SCAN+rVV10 converged them, and any other method is a single point on those. RPBE has no dispersion term, so can put a state that dispersion binds, as it does a large adsorbed molecule, far too high. This sort of step hasn't been checked against measurements on surfaces. With two or more ligands on the atom, one search alone can miss a far lower form. "], "members": [{"member": "1", "note": "[surface] + NH₃ → [vacancy] + YF₃(NH₃).", "r²SCAN+rVV10": 5.2, "HSE06-D3(BJ)": 4.63, "rev-vdW-DF2": 4.29, "RPBE": 2.39, "ωB97M-V": 5.31}, {"member": "2", "note": "[surface] + 2 NH₃ → [vacancy] + YF₃(NH₃)₂.", "r²SCAN+rVV10": 4.14, "HSE06-D3(BJ)": 3.61, "rev-vdW-DF2": 3.32, "RPBE": 1.61, "ωB97M-V": 4.26}], "agreement": {"margin": 0.03, "all methods but RPBE": {"on_each_member's_sign": {"agree": 2, "disagree": 0}, "on_each_pair's_order": {"agree": 1, "disagree": 0}}, "all methods": {"on_each_member's_sign": {"agree": 2, "disagree": 0}, "on_each_pair's_order": {"agree": 1, "disagree": 0}}, "HSE06-D3(BJ) against r²SCAN+rVV10": {"on_each_member's_sign": {"agree": 2, "disagree": 0}, "on_each_pair's_order": {"agree": 1, "disagree": 0}, "mean_difference": -0.55, "mean_absolute_difference_as_percent_of_the_mean_size": 11.8, "mean_absolute_difference_in_changes_between_members_as_percent_of_their_mean_size": 3.8}, "rev-vdW-DF2 against r²SCAN+rVV10": {"on_each_member's_sign": {"agree": 2, "disagree": 0}, "on_each_pair's_order": {"agree": 1, "disagree": 0}, "mean_difference": -0.865, "mean_absolute_difference_as_percent_of_the_mean_size": 18.5, "mean_absolute_difference_in_changes_between_members_as_percent_of_their_mean_size": 8.5}, "ωB97M-V against r²SCAN+rVV10": {"on_each_member's_sign": {"agree": 2, "disagree": 0}, "on_each_pair's_order": {"agree": 1, "disagree": 0}, "mean_difference": 0.115, "mean_absolute_difference_as_percent_of_the_mean_size": 2.5, "mean_absolute_difference_in_changes_between_members_as_percent_of_their_mean_size": 0.9}, "RPBE against r²SCAN+rVV10": {"on_each_member's_sign": {"agree": 2, "disagree": 0}, "on_each_pair's_order": {"agree": 1, "disagree": 0}, "mean_difference": -2.67, "mean_absolute_difference_as_percent_of_the_mean_size": 57.2, "mean_absolute_difference_in_changes_between_members_as_percent_of_their_mean_size": 26.4}}}, {"quantity": "the energy of the whole removal from the bulk crystal, in eV", "methods_and_checks": ["A model of a step in thermal atomic layer etching. Materials and reagents are varied systematically, so this pair needn't be a known or workable etch. Each value is the energy of its equation's right side less the left, so a large positive one is a very unfavourable step. What isn't in square brackets is a gas. Each gas is the one written molecule, though some would condense or form dimers, as those of Al and Ga do strongly. Plane-wave PAW DFT, with no zero-point terms. Learned potentials proposed the structures, r²SCAN+rVV10 converged them, and any other method is a single point on those. RPBE has no dispersion term, so can put a state that dispersion binds, as it does a large adsorbed molecule, far too high. This sort of step hasn't been checked against measurements on surfaces. With two or more ligands on the atom, one search alone can miss a far lower form. "], "members": [{"member": "1", "note": "[Y's share of the crystal] + NH₃ → YF₃(NH₃).", "r²SCAN+rVV10": 3.45, "HSE06-D3(BJ)": 3.16, "rev-vdW-DF2": 2.81, "RPBE": 1.5, "ωB97M-V": 3.48}, {"member": "2", "note": "[Y's share of the crystal] + 2 NH₃ → YF₃(NH₃)₂.", "r²SCAN+rVV10": 2.39, "HSE06-D3(BJ)": 2.14, "rev-vdW-DF2": 1.84, "RPBE": 0.72, "ωB97M-V": 2.43}], "agreement": {"margin": 0.03, "all methods but RPBE": {"on_each_member's_sign": {"agree": 2, "disagree": 0}, "on_each_pair's_order": {"agree": 1, "disagree": 0}}, "all methods": {"on_each_member's_sign": {"agree": 2, "disagree": 0}, "on_each_pair's_order": {"agree": 1, "disagree": 0}}, "HSE06-D3(BJ) against r²SCAN+rVV10": {"on_each_member's_sign": {"agree": 2, "disagree": 0}, "on_each_pair's_order": {"agree": 1, "disagree": 0}, "mean_difference": -0.27, "mean_absolute_difference_as_percent_of_the_mean_size": 9.2, "mean_absolute_difference_in_changes_between_members_as_percent_of_their_mean_size": 3.8}, "rev-vdW-DF2 against r²SCAN+rVV10": {"on_each_member's_sign": {"agree": 2, "disagree": 0}, "on_each_pair's_order": {"agree": 1, "disagree": 0}, "mean_difference": -0.595, "mean_absolute_difference_as_percent_of_the_mean_size": 20.4, "mean_absolute_difference_in_changes_between_members_as_percent_of_their_mean_size": 8.5}, "ωB97M-V against r²SCAN+rVV10": {"on_each_member's_sign": {"agree": 2, "disagree": 0}, "on_each_pair's_order": {"agree": 1, "disagree": 0}, "mean_difference": 0.035, "mean_absolute_difference_as_percent_of_the_mean_size": 1.2, "mean_absolute_difference_in_changes_between_members_as_percent_of_their_mean_size": 0.9}, "RPBE against r²SCAN+rVV10": {"on_each_member's_sign": {"agree": 2, "disagree": 0}, "on_each_pair's_order": {"agree": 1, "disagree": 0}, "mean_difference": -1.81, "mean_absolute_difference_as_percent_of_the_mean_size": 62.0, "mean_absolute_difference_in_changes_between_members_as_percent_of_their_mean_size": 26.4}}}]}